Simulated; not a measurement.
{"formula": "BaPt2GaSn", "space_group": "P4/nmm", "property": "Bader charges", "method": {"name": "r²SCAN, with Bader's analysis of the density", "program": "our DFT code", "known_error": "In our tests on over 100 crystals, our DFT code's and VASP's mean charges of an element differed by 0.01 e in the median, and by about 0.3 e at most, in perchlorates, where our DFT code's match a calculation with all the electrons."}, "notes": ["Sites are numbered by element in the order of the structure's list, and are given only where an element's atoms differ by 0.05 e or more.", "A Bader charge is not an oxidation state: in a salt it's usually smaller, and in an alloy it also counts how the atoms share the space.", "Our own script averages the atoms' charges, and gives any maximum of the density on a bond between two like atoms of a non-metal or metalloid to those atoms.", "Electrons between the atoms, as in an electride, count as an atom's unless the density has a maximum there.", "The values leave out spin–orbit coupling."], "structure": {"origin_choice": 2, "cell": {"a": 4.675, "c": 10.451}, "sites": [["Ba", "2c", 0.25, 0.25, 0.2562], ["Pt", "2a", 0.75, 0.25, 0], ["Pt", "2c", 0.25, 0.25, 0.6077], ["Ga", "2b", 0.75, 0.25, 0.5], ["Sn", "2c", 0.25, 0.25, 0.8729]], "relaxed_in": "r²SCAN", "starting_structure": "a guess, made by putting other elements into a known structure and scaling its cell"}, "values": {"mean_charges_e": {"Ba": 1.31, "Pt": -1.16, "Ga": 0.46, "Sn": 0.55}, "charges_of_unlike_sites_e": {"Pt1": -1.01, "Pt2": -1.31}, "mean_basin_volumes_Å3": {"Ba": 24.9, "Pt": 26.4, "Ga": 15.9, "Sn": 20.7}}, "ground_state": {"method": "r²SCAN", "program": "our DFT code", "energy_above_hull_meV_per_atom": 55, "magnetic_order": "none"}, "run_times": {"this_property": ["Our DFT code, r²SCAN single point with Bader charges (10 atoms, 384 k-points): 25 s on 4 vCPUs (AMD EPYC)."]}}